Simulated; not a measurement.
{"material": "One layer of SnSe₂ on one polar layer of CuBiP₂Se₆, in both of its polarities", "series": ["One layer of a semiconductor on one of CuBiP₂Se₆: the semiconductor, and with it the polar layer's strain changes", "One layer of SnSe₂ on one polar layer: the polar layer, and with it that layer's strain changes"], "method": "Plane-wave PAW DFT in VASP, with static nuclei and a dipole correction, for a free-standing stack. It's relaxed in r²SCAN+rVV10 at 600 eV and 6×6 k-points, and again in each of rev-vdW-DF2 and optB86b-vdW, on that method's own lattice. The cell has √3×√3 of the semiconductor, on its own lattice, over 1×1 of the polar layer, which is strained to fit it. Their lattices are 30° apart. HSE06-D3(BJ) gives single points on the r²SCAN+rVV10 structures, at 450 eV and 3×3 k-points. Levels are generalised Kohn–Sham ones, on the mesh and the lines of symmetry, or for HSE06 on its mesh and at the main method's edges and valleys. Spin–orbit coupling is left out unless it's named, and starts with spin were tried in r²SCAN+rVV10. Each layer's type of structure is assumed, and it may never have been made in that form. In each polarity, every registry in which the layers share a threefold axis was roughly relaxed in rev-vdW-DF2, with the semiconductor as it is and turned by 60°, and all methods take the lowest. No lower symmetry was tried. The FFT grids are set by hand, so that compared runs share them, and VASP warns wherever one is under its accurate size.", "definitions": "The binding energy is against the layers alone on the same lattice, per area of one interface, and a spacing is between the facing planes of atoms. The potential's step is the electrostatic potential in the vacuum above less that below, and so is positive where the dipole points up. An electron's vacuum level is that much higher below than above. The polarisation is the dipole per area, which is ε₀ times the step. The moved electrons are those that cross the middle of a gap as the layers are put together. A layer's edge is its highest filled or lowest empty state that lies mostly on its atoms, and is null if under 70% of that state does, if it may be a nearly free state, if the filled and empty bands cross, or if none was among the calculated bands.", "known_errors": ["These junctions weren't checked against measurements. The polar layer's strain moves its band edges, and a real junction would have a moiré in its place.", "These methods' gaps, HSE06's included, are usually under a free layer's quasiparticle gap, so they can close the gap, and move charge across it, where a real junction wouldn't.", "That coupling would move an edge on those atoms by tenths of an eV, and usually narrow the gap."], "doubts": ["HSE06-D3(BJ)'s energy between the polarities is probably too large. In the first four junctions with Cu it was about twice r²SCAN+rVV10's, and nearly all from D3's pairwise term."], "layers_from_the_bottom": [{"layer": "CuBiP₂Se₆", "structure": "of CuInP₂S₆'s type", "r²SCAN+rVV10": {"own_lattice_constant_A": 6.558, "strain_percent": 0.78, "size_of_its_own_step_V": 0.28}}, {"layer": "SnSe₂", "structure": "octahedral (T)", "r²SCAN+rVV10": {"own_lattice_constant_A": 3.816, "strain_percent": 0.0, "size_of_its_own_step_V": 0.0}}], "polarities": {"its dipole towards the semiconductor, which lies on its side with the Cu": {"binding_energy_meV_per_A2": {"r²SCAN+rVV10": 16.51}, "spacing_A": {"r²SCAN+rVV10": 3.17, "rev-vdW-DF2": 3.02, "optB86b-vdW": 3.02}, "potential's_step_V": {"r²SCAN+rVV10": 0.141, "rev-vdW-DF2": 0.077, "optB86b-vdW": 0.088, "HSE06-D3(BJ)": 0.179}, "electrons_moved_up_to_the_semiconductor_1e12_per_cm2": {"r²SCAN+rVV10": [4.39]}, "gap_eV": {"r²SCAN+rVV10": 0.659, "rev-vdW-DF2": 0.514, "optB86b-vdW": 0.518, "HSE06": 1.107}, "valence_and_conduction_edges_against_the_vacuum_above_eV": {"r²SCAN+rVV10": [-5.869, -5.211], "rev-vdW-DF2": [-5.927, -5.414], "optB86b-vdW": [-5.87, -5.352], "HSE06": [-6.151, -5.044]}, "their_places_in_the_common_cell's_folded_zone": {"r²SCAN+rVV10": ["0.50 of the way from Γ to M, with 98% and 2% on the layers from the bottom", "M, with 6% and 94% on the layers from the bottom"], "HSE06": ["0.50 of the way from Γ to M, with 96% and 4% on the layers from the bottom", "M, with 4% and 96% on the layers from the bottom"]}, "alignment": {"r²SCAN+rVV10": "staggered, with the valence edge on the polar layer and the conduction edge on the semiconductor", "rev-vdW-DF2": "staggered, with the valence edge on the polar layer and the conduction edge on the semiconductor", "optB86b-vdW": "staggered, with the valence edge on the polar layer and the conduction edge on the semiconductor", "HSE06": "staggered, with the valence edge on the polar layer and the conduction edge on the semiconductor"}, "semiconductor's_valence_and_conduction_edges_over_the_polar_layer's_eV": {"r²SCAN+rVV10": [-0.483, null], "rev-vdW-DF2": [null, null], "optB86b-vdW": [null, null], "HSE06": [-0.376, null]}, "semiconductor's_edges_against_the_vacuum_below_the_polar_layer_eV": {"r²SCAN+rVV10": [-6.493, -5.351], "rev-vdW-DF2": [null, -5.491], "optB86b-vdW": [null, -5.44], "HSE06": [-6.706, -5.224]}}, "its dipole away from the semiconductor, which lies on its side without the Cu": {"binding_energy_meV_per_A2": {"r²SCAN+rVV10": 15.84}, "spacing_A": {"r²SCAN+rVV10": 3.19, "rev-vdW-DF2": 3.03, "optB86b-vdW": 3.03}, "potential's_step_V": {"r²SCAN+rVV10": -0.392, "rev-vdW-DF2": -0.47, "optB86b-vdW": -0.468, "HSE06-D3(BJ)": -0.348}, "electrons_moved_up_to_the_semiconductor_1e12_per_cm2": {"r²SCAN+rVV10": [3.74]}, "gap_eV": {"r²SCAN+rVV10": 0.9, "rev-vdW-DF2": 0.756, "optB86b-vdW": 0.765, "HSE06": 1.351}, "valence_and_conduction_edges_against_the_vacuum_above_eV": {"r²SCAN+rVV10": [-6.1, -5.2], "rev-vdW-DF2": [-6.141, -5.386], "optB86b-vdW": [-6.089, -5.324], "HSE06": [-6.387, -5.036]}, "their_places_in_the_common_cell's_folded_zone": {"r²SCAN+rVV10": ["0.50 of the way from Γ to M, with 96% and 4% on the layers from the bottom", "M, with 6% and 94% on the layers from the bottom"], "HSE06": ["0.50 of the way from Γ to M, with 93% and 7% on the layers from the bottom", "M, with 4% and 96% on the layers from the bottom"]}, "alignment": {"r²SCAN+rVV10": "staggered, with the valence edge on the polar layer and the conduction edge on the semiconductor", "rev-vdW-DF2": "staggered, with the valence edge on the polar layer and the conduction edge on the semiconductor", "optB86b-vdW": "staggered, with the valence edge on the polar layer and the conduction edge on the semiconductor", "HSE06": "staggered, with the valence edge on the polar layer and the conduction edge on the semiconductor"}, "semiconductor's_valence_and_conduction_edges_over_the_polar_layer's_eV": {"r²SCAN+rVV10": [-0.243, -0.635], "rev-vdW-DF2": [null, -0.262], "optB86b-vdW": [-0.022, -0.286], "HSE06": [-0.159, -0.702]}, "semiconductor's_edges_against_the_vacuum_below_the_polar_layer_eV": {"r²SCAN+rVV10": [-5.952, -4.809], "rev-vdW-DF2": [null, -4.916], "optB86b-vdW": [-5.643, -4.856], "HSE06": [-6.198, -4.687]}}}, "changes_as_the_dipole_turns_towards_the_semiconductor": {"energy_meV_per_A2": {"r²SCAN+rVV10": -0.67, "rev-vdW-DF2": -0.32, "optB86b-vdW": -0.39, "HSE06-D3(BJ)": -1.81}, "methods_agree_on_the_lower_polarity": "yes", "potential's_step_V": {"r²SCAN+rVV10": 0.532, "rev-vdW-DF2": 0.547, "optB86b-vdW": 0.556, "HSE06-D3(BJ)": 0.528}, "mean_electrostatic_potential_at_the_semiconductor's_atoms_over_the_polar_layer's_V": {"r²SCAN+rVV10": 0.254, "rev-vdW-DF2": 0.264, "optB86b-vdW": 0.269, "HSE06": 0.251}, "semiconductor's_valence_edge_over_the_polar_layer's_eV": {"r²SCAN+rVV10": -0.24, "HSE06": -0.216, "methods_agree_on_the_sign": "yes"}}, "r²SCAN+rVV10_structure_with_the_dipole_towards_the_semiconductor": {"cell_A": [[5.7235, -3.3045, 0.0], [5.7235, 3.3045, 0.0], [0.0, 0.0, 24.0]], "fractional_positions": {"Cu": "0.0000 0.0000 0.4221", "Bi": "0.3333 0.3333 0.3559", "P": "0.6667 0.6667 0.4126; 0.6667 0.6667 0.3182", "Se": "0.6558 0.9912 0.4423; 0.3278 0.9582 0.2940; 0.3531 0.6558 0.4423; 0.7140 0.3278 0.2940; 0.9912 0.3531 0.4423; 0.9582 0.7140 0.2940; 0.3305 0.0015 0.5743; 0.6657 0.9989 0.7061; 0.6680 0.3305 0.5743; 0.9989 0.3354 0.7061; 0.0015 0.6680 0.5743; 0.3354 0.6657 0.7061", "Sn": "0.0000 0.0000 0.6409; 0.3333 0.3333 0.6403; 0.6667 0.6667 0.6397"}}, "run_times": ["r²SCAN+rVV10 relaxation in VASP, 2 runs (3 atoms): 83 to 114 s each on 8 vCPUs (AMD EPYC).", "r²SCAN+rVV10 relaxation in VASP, 4 runs (10 atoms): 588 to 2,035 s each on 16 vCPUs (AMD EPYC).", "rev-vdW-DF2 relaxation in VASP (3 atoms): 117 s on 8 vCPUs (AMD EPYC).", "rev-vdW-DF2 relaxation in VASP, 16 runs (10 to 19 atoms): 314 to 1,354 s each on 16 vCPUs (AMD EPYC, Intel Xeon).", "r²SCAN+rVV10 relaxation in VASP, 2 runs (19 atoms): 816 to 1,271 s each on 32 vCPUs (AMD EPYC, Intel Xeon).", "r²SCAN+rVV10 single point and bands in VASP, 2 runs (19 atoms): 1,062 to 1,207 s each on 32 vCPUs (AMD EPYC).", "r²SCAN+rVV10 single points in VASP (9 atoms): 431 s on 16 vCPUs (AMD EPYC).", "rev-vdW-DF2 single point and bands in VASP, 2 runs (19 atoms): 604 to 869 s each on 32 vCPUs (AMD EPYC, Intel Xeon).", "rev-vdW-DF2 single point and bands with spin–orbit coupling in VASP (19 atoms): 3,676 s on 32 vCPUs (AMD EPYC).", "single point and bands in VASP, with no result as it ran out of memory: 2,322 s on 32 vCPUs (AMD EPYC).", "rev-vdW-DF2 single point and bands with spin–orbit coupling in VASP (19 atoms): 5,074 s on 60 vCPUs (AMD EPYC).", "rev-vdW-DF2 single points in VASP (9 atoms): 375 s on 8 vCPUs (AMD EPYC).", "optB86b-vdW relaxation in VASP (3 atoms): 117 s on 8 vCPUs (AMD EPYC).", "optB86b-vdW relaxation in VASP, 4 runs (10 to 19 atoms): 513 to 1,115 s each on 16 vCPUs (AMD EPYC).", "optB86b-vdW single point and bands in VASP, 2 runs (19 atoms): 482 to 1,222 s each on 32 vCPUs (AMD EPYC, Intel Xeon).", "optB86b-vdW single points in VASP (9 atoms): 736 s on 8 vCPUs (AMD EPYC).", "r²SCAN+rVV10 single points with spin in VASP, 2 runs (19 atoms): 742 to 1,136 s each on 32 vCPUs (AMD EPYC).", "r²SCAN+rVV10 single points of the layers, together and alone, in VASP, 2 runs (19 atoms): 597 to 629 s each on 32 vCPUs (AMD EPYC, Intel Xeon).", "HSE06-D3(BJ) single point in VASP, 2 runs (19 atoms): 768 to 1,136 s each on 32 vCPUs (AMD EPYC)."]}